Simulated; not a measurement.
{"subject": "Diffusion of Ag along the coincidence interface of Rh(111) with Al-terminated α-Al2O3(0001)", "series": ["Solutes and the host's own atoms diffusing along the coincidence interface of Rh(111) with Al-terminated α-Al2O3(0001), in which the moving element changes", "Diffusion of Ag along interfaces of Rh (fcc), in which the liner or cap changes"], "method": "Plane-wave PAW r²SCAN, at a cutoff of 540 eV, with no spin–orbit coupling, zero-point energy, tunnelling or entropy. The periodic cell has 164 sites and one defect, 9.3 Å from its images. Its size is fixed, as are the atoms at its second interface, 15.2 Å away through the Rh and 9.7 Å on the other side. The perfect crystal's cell has 108 sites, and meshes that are about as dense. A learned potential proposed the defect's forms and the hops between them, some of several atoms at once, from 4.5 Å into the Rh, where heights are negative, to 1.0 Å beyond the interface. The guest wasn't tried on the sites of the Al2O3 or inside that, where it may lie lower. An optimiser of ours then relaxed on r²SCAN's forces the forms that might be lowest, and the forms and saddles of the lowest routes, aiming at 0.03 eV/Å, on 6 k-points and with a Gaussian smearing of 0.25 eV. Those runs had no spin. It passed by those of the host's hops that the potential, corrected by the case's DFT results, put about 0.3 eV or more under their route's top. For some lesser hop it found only a path that stays under the route's top, and no saddle. Hops in which atoms pass from site to site in a ring round the cell were left out. Each relaxed hop was traced from end to end, in steps that move no atom by more than about 1 Å, so a short one may have no points but its ends and its top. No frequencies were calculated. Each energy is a single point on 33 k-points, with a search for lower electronic states, extrapolated from a smearing of 0.15 eV. There the program solves a few k-points and interpolates to the rest, and the search's trials take a coarser mesh. The other methods are such single points on r²SCAN's deciding structures, on 33 k-points, scaled to their own volume of Rh: PBEsol (510 eV, lengths × 0.9943) and RPBE (510 eV, lengths × 1.0142). Lengths, charges and moments are r²SCAN's. A route is a chain of hops that carries Ag on without end, at least partly along the named direction, and its migration barrier is its highest point over that defect's lowest form. A guest and its vacancy or extra atom travel together, within about half the cell's width, so routes on which they part are left out. Each activation energy counts from the lowest state in its own cell, so where the interface binds the mover it can have a higher one than the crystal and still carry more. An activation energy adds the cost of forming that defect from the lowest state of Ag in the same cell, with the host's atoms taken from or given to the perfect crystal.", "known_errors": "In random cases without a gap, a second search, twice as hard and on another potential, changed the easiest direction's value by 0.03 eV on average (2% of the mean value), and by over 0.1 eV in 4 of 32, and the other direction's by 0.02 eV on average (1% of the mean value), and by over 0.1 eV in 3 of 32. In tests, mostly of metals' grain boundaries, a new search in a cell of about twice the area changed the easiest direction's value by 0.15 eV on average (8% of the mean value), and by over 0.1 eV in 7 of 12, and the other direction's by 0.13 eV on average (6% of the mean value), and by over 0.1 eV in 3 of 11. One ordered boundary or interface at 0 K isn't a real one, which is more disordered and has many routes.", "lab_check": "This sort missed its lab check, of activation energies along wires' interfaces. Differences between liners or caps were off by 0.39 eV, or 128% of their measured size. Real liners and caps are often amorphous, and ours are crystals.", "clean_interface": {"method": "r²SCAN", "surface_cells_of_wire_and_partner": [3, 1], "angle_between_their_shortest_lattice_vectors_deg": 30.0, "wire_strain_percent": 0, "partner_principal_strains_percent": [-2.2, -2.2], "wire_thickness_A": 15.2, "partner_thickness_A": 9.7, "wire_atoms_in_a_full_layer": 12, "wire_atoms_added_at_the_interface": 0, "wires_outer_layers": [{"atoms": 12, "spacing_from_the_partners_first_layer_A": 1.94}], "pairs_across_the_interface": {"Rh-Al": {"shortest_A": 2.54, "within_3.16_A": {"pairs_per_nm2": 16.0, "mean_A": 2.54}}, "Rh-O": {"shortest_A": 2.33, "within_2.5_A": {"pairs_per_nm2": 16.0, "mean_A": 2.33}}}, "work_of_separation_J_m2": 1.43, "work_of_parting_one_layer_within_the_wire_J_m2": 4.7, "found_by": "learned potentials' searches over translations and the number of the wire's atoms, with the lowest forms relaxed in r²SCAN. The orientation and termination were chosen, and the interface was kept sharp.", "works_between_the_materials": "They're of this form in a slab with the oxide's far face bare, since a second interface raises them."}, "in_the_perfect_crystal": [{"defect": "Ag on a site", "searched": {"PET-MAD": {"starts": 5, "forms": 1}, "r²SCAN": {"forms": 1}}, "forms": [{"form": "A", "Ag": {"neighbours_A": {"Rh": [2.73, 2.73, 2.73, 2.73, 2.73, 2.73, 2.73, 2.73, 2.73, 2.73, 2.73, 2.73]}, "next_atom_beyond_those_A": 3.79, "Voronoi_volume_A3": 14.4, "from_the_nearest_Rh_site_A": 0.0, "Bader_charge_e": 0.06}, "over_the_lowest_form_eV": {"r²SCAN": 0.0}}], "lowest_form_over_the_lowest_state_of_Ag_here_eV": {"r²SCAN": 0.0, "PBEsol": 0.0, "RPBE": 0.0}}, {"defect": "Ag in place of Rh, with one Rh vacancy", "searched": {"PET-MAD": {"starts": 20, "forms": 5, "paths": 14}, "r²SCAN": {"forms": 4, "paths": 2, "further_tops_looked_at": 2}}, "forms": [{"form": "A", "Ag": {"neighbours_A": {"Rh": [2.68, 2.68, 2.68, 2.68, 2.72, 2.72, 2.77, 2.77, 2.77, 2.77, 2.83]}, "next_atom_beyond_those_A": 3.67, "Voronoi_volume_A3": 15.7, "from_the_nearest_Rh_site_A": 0.12, "Bader_charge_e": 0.06}, "emptiest_Rh_site_before_it_was_emptied": {"neighbours_A": {"Rh": [2.69, 2.69, 2.69, 2.69, 2.69, 2.69, 2.69, 2.69, 2.69, 2.69, 2.69, 2.69]}, "next_atom_beyond_those_A": 3.8, "Voronoi_volume_A3": 13.7}, "nearest_atom_to_that_site_now_A": 2.57, "Ag_to_that_A": 2.57, "over_the_lowest_form_eV": {"r²SCAN": 0.0}}, {"form": "B", "Ag": {"neighbours_A": {"Rh": [2.72, 2.72, 2.72, 2.73, 2.73, 2.73, 2.73, 2.73, 2.74, 2.74, 2.74, 2.74]}, "next_atom_beyond_those_A": 3.78, "Voronoi_volume_A3": 14.4, "from_the_nearest_Rh_site_A": 0.01, "Bader_charge_e": 0.06}, "emptiest_Rh_site_before_it_was_emptied": {"neighbours_A": {"Rh": [2.69, 2.69, 2.69, 2.69, 2.69, 2.69, 2.69, 2.69, 2.69, 2.69, 2.69, 2.69]}, "next_atom_beyond_those_A": 3.8, "Voronoi_volume_A3": 13.7}, "nearest_atom_to_that_site_now_A": 2.61, "Ag_to_that_A": 4.64, "over_the_lowest_form_eV": {"r²SCAN": 0.13}}], "lowest_form_over_the_lowest_state_of_Ag_here_eV": {"r²SCAN": 1.62, "PBEsol": 1.85, "RPBE": 1.5}, "main_hops": [{"hop": 1, "between_forms": ["A", "A"], "atoms_that_move_A": [["Ag", 2.45]], "Ag_at_the_top": {"neighbours_A": {"Rh": [2.51, 2.51, 2.51, 2.52, 2.96, 2.96, 2.96, 2.96]}, "next_atom_beyond_those_A": 3.52, "Voronoi_volume_A3": 17.8, "Bader_charge_e": 0.12}, "top_over_its_two_ends_eV": {"r²SCAN": [1.04, 1.04]}, "top_over_the_lowest_form_eV": {"r²SCAN": 1.04}}, {"hop": 2, "between_forms": ["A", "B"], "atoms_that_move_A": [["Rh", 2.57]], "Rh_at_the_top": {"neighbours_A": {"Rh": [2.45, 2.46, 2.46, 2.47, 2.88, 2.92, 2.92, 2.92]}, "next_atom_beyond_those_A": 3.43, "Voronoi_volume_A3": 17.2, "Bader_charge_e": 0.07}, "top_over_its_two_ends_eV": {"r²SCAN": [1.83, 1.7]}, "top_over_the_lowest_form_eV": {"r²SCAN": 1.83}}], "lowest_route_in_any_direction": {"hops_in_a_repeat": 7, "repeat_A": 2.69, "highest_hop": 2, "migration_barrier_eV": {"r²SCAN": 1.83, "PBEsol": 1.98, "RPBE": 1.7}}}, {"defect": "Ag as an interstitial, or on a site beside an interstitial Rh atom", "not_calculated": "The learned potential put this defect's forms, and any routes that it found, over 1 eV above another's."}], "at_the_interface": [{"defect": "Ag on a site", "searched": {"PET-MAD": {"starts": 20, "forms": 4}, "r²SCAN": {"forms": 4}}, "forms": [{"form": "A", "Ag": {"height_A": -0.95, "neighbours_A": {"O": [2.44], "Al": [2.55], "Rh": [2.67, 2.68, 2.69, 2.69, 2.74, 2.74, 2.75, 2.8, 2.8]}, "next_atom_beyond_those_A": 3.46, "Voronoi_volume_A3": 14.4, "from_the_nearest_Rh_site_A": 0.04, "moment_muB": 0.0}, "over_the_lowest_form_eV": {"r²SCAN": 0.0}}], "lowest_form_over_the_lowest_state_of_Ag_here_eV": {"r²SCAN": 0.0, "PBEsol": 0.0, "RPBE": 0.0}}, {"defect": "Ag in place of Rh, with one Rh vacancy", "searched": {"PET-MAD": {"starts": 82, "forms": 67, "paths": 286}, "r²SCAN": {"forms": 14, "paths": 5, "further_tops_looked_at": 6}}, "forms": [{"form": "A", "Ag": {"height_A": -0.81, "neighbours_A": {"O": [2.25], "Rh": [2.67, 2.69, 2.75, 2.78, 2.78, 2.78, 2.81, 2.9]}, "next_atom_beyond_those_A": 3.26, "Voronoi_volume_A3": 16.1, "from_the_nearest_Rh_site_A": 0.24, "Bader_charge_e": 0.23, "moment_muB": 0.0}, "emptiest_Rh_site_before_it_was_emptied": {"height_A": -0.97, "neighbours_A": {"O": [2.33], "Al": [2.54], "Rh": [2.61, 2.61, 2.62, 2.62, 2.66, 2.67, 2.71, 2.84, 2.84]}, "next_atom_beyond_those_A": 3.47, "Voronoi_volume_A3": 13.5}, "nearest_atom_to_that_site_now_A": 2.31, "Ag_to_that_A": 2.46, "host_atoms_well_off_their_sites": 1, "over_the_lowest_form_eV": {"r²SCAN": 0.0}}, {"form": "B", "Ag": {"height_A": -0.82, "neighbours_A": {"O": [2.25], "Rh": [2.64, 2.68, 2.7, 2.76, 2.8, 2.81, 2.83, 2.86]}, "next_atom_beyond_those_A": 3.31, "Voronoi_volume_A3": 16.0, "from_the_nearest_Rh_site_A": 0.15, "Bader_charge_e": 0.22, "moment_muB": 0.0}, "emptiest_Rh_site_before_it_was_emptied": {"height_A": -0.97, "neighbours_A": {"O": [2.33], "Al": [2.54], "Rh": [2.61, 2.61, 2.62, 2.62, 2.66, 2.67, 2.71, 2.84, 2.84]}, "next_atom_beyond_those_A": 3.47, "Voronoi_volume_A3": 13.5}, "nearest_atom_to_that_site_now_A": 2.33, "Ag_to_that_A": 2.59, "host_atoms_well_off_their_sites": 1, "over_the_lowest_form_eV": {"r²SCAN": 0.06}}, {"form": "C", "Ag": {"height_A": -0.82, "neighbours_A": {"O": [2.25], "Rh": [2.63, 2.68, 2.71, 2.76, 2.8, 2.81, 2.84, 2.87]}, "next_atom_beyond_those_A": 3.31, "Voronoi_volume_A3": 16.0, "from_the_nearest_Rh_site_A": 0.16, "Bader_charge_e": 0.22, "moment_muB": 0.0}, "emptiest_Rh_site_before_it_was_emptied": {"height_A": -0.97, "neighbours_A": {"O": [2.33], "Al": [2.54], "Rh": [2.61, 2.61, 2.62, 2.62, 2.66, 2.67, 2.71, 2.84, 2.84]}, "next_atom_beyond_those_A": 3.47, "Voronoi_volume_A3": 13.5}, "nearest_atom_to_that_site_now_A": 2.33, "Ag_to_that_A": 2.56, "host_atoms_well_off_their_sites": 1, "over_the_lowest_form_eV": {"r²SCAN": 0.08}}, {"form": "D", "Ag": {"height_A": -0.94, "neighbours_A": {"O": [2.41], "Al": [2.56], "Rh": [2.64, 2.68, 2.74, 2.74, 2.75, 2.79, 2.79, 2.86]}, "next_atom_beyond_those_A": 3.39, "Voronoi_volume_A3": 15.8, "from_the_nearest_Rh_site_A": 0.16, "Bader_charge_e": 0.06, "moment_muB": 0.0}, "emptiest_Rh_site_before_it_was_emptied": {"height_A": -0.97, "neighbours_A": {"O": [2.33], "Al": [2.54], "Rh": [2.61, 2.61, 2.62, 2.62, 2.66, 2.67, 2.71, 2.84, 2.84]}, "next_atom_beyond_those_A": 3.47, "Voronoi_volume_A3": 13.5}, "nearest_atom_to_that_site_now_A": 2.36, "Ag_to_that_A": 2.46, "over_the_lowest_form_eV": {"r²SCAN": 0.48}}, {"form": "E", "Ag": {"height_A": -0.92, "neighbours_A": {"O": [2.39], "Al": [2.6], "Rh": [2.64, 2.64, 2.68, 2.73, 2.74, 2.83, 2.87, 2.96]}, "next_atom_beyond_those_A": 3.36, "Voronoi_volume_A3": 15.9, "from_the_nearest_Rh_site_A": 0.13, "Bader_charge_e": 0.08, "moment_muB": 0.0}, "emptiest_Rh_site_before_it_was_emptied": {"height_A": -0.97, "neighbours_A": {"O": [2.33], "Al": [2.54], "Rh": [2.61, 2.61, 2.62, 2.62, 2.66, 2.67, 2.71, 2.84, 2.84]}, "next_atom_beyond_those_A": 3.47, "Voronoi_volume_A3": 13.5}, "nearest_atom_to_that_site_now_A": 2.38, "Ag_to_that_A": 2.49, "over_the_lowest_form_eV": {"r²SCAN": 0.5}}], "main_hops": [{"hop": 1, "between_forms": ["E", "D"], "atoms_that_move_A": [["Ag", 2.34]], "Ag_at_the_top": {"height_A": -0.76, "neighbours_A": {"Rh": [2.49, 2.52, 2.6], "O": [2.54, 2.58], "Al": [2.64]}, "next_atom_beyond_those_A": 3.05, "Voronoi_volume_A3": 17.1, "Bader_charge_e": 0.19, "moment_muB": 0.0}, "top_over_its_two_ends_eV": {"r²SCAN": [0.74, 0.75]}, "top_over_the_lowest_form_eV": {"r²SCAN": 1.24}}, {"hop": 2, "between_forms": ["one that isn't listed", "C"], "atoms_that_move_A": [["Rh", 2.6]], "Rh_at_the_top": {"height_A": -1.85, "neighbours_A": {"Rh": [2.5, 2.5, 2.52, 2.55, 2.73, 3.01, 3.03], "Al": [2.68], "Ag": [2.85]}, "next_atom_beyond_those_A": 3.37, "Voronoi_volume_A3": 16.7, "Bader_charge_e": -0.16, "moment_muB": 0.37}, "top_over_the_lowest_form_eV": {"r²SCAN": 1.67}}, {"hop": 3, "between_forms": ["C", "one that isn't listed"], "atoms_that_move_A": [["Rh", 2.62]], "Rh_at_the_top": {"height_A": -1.04, "neighbours_A": {"Rh": [2.42, 2.45, 2.73, 2.86], "Ag": [2.53], "Al": [2.63], "O": [2.73, 2.76]}, "next_atom_beyond_those_A": 3.31, "Voronoi_volume_A3": 16.6, "Bader_charge_e": 0.02, "moment_muB": 0.56}, "top_over_the_lowest_form_eV": {"r²SCAN": 1.7}}, {"hop": 4, "between_forms": ["B", "A"], "atoms_that_move_A": [["Rh", 2.63]], "Rh_at_the_top": {"height_A": -1.07, "neighbours_A": {"Rh": [2.41, 2.43, 2.71, 2.85], "Ag": [2.54], "Al": [2.64], "O": [2.81, 2.83]}, "next_atom_beyond_those_A": 3.29, "Voronoi_volume_A3": 16.7, "Bader_charge_e": -0.01, "moment_muB": 0.5}, "top_over_its_two_ends_eV": {"r²SCAN": [1.69, 1.74]}, "top_over_the_lowest_form_eV": {"r²SCAN": 1.74}}], "lowest_route_along_[-101]": {"hops_in_a_repeat": 11, "repeat_A": {"[-101]": 4.03, "[1-21]": 2.33}, "highest_hop": 4, "migration_barrier_eV": {"r²SCAN": 1.74, "PBEsol": 1.81, "RPBE": 1.6}}, "lowest_route_along_[1-21]": {"hops_in_a_repeat": 11, "repeat_A": {"[-101]": 4.03, "[1-21]": 2.33}, "highest_hop": 4, "migration_barrier_eV": {"r²SCAN": 1.74, "PBEsol": 1.81, "RPBE": 1.6}}}, {"defect": "Ag as an interstitial, or on a site beside an interstitial Rh atom", "not_calculated": "The learned potential put this defect's forms, and any routes that it found, over 1 eV above another's."}], "no_result": "These searches give no activation energy along the interface, since its energies there include the clean cell's own gain.", "run_times": ["search for forms and paths on the learned potential PET-MAD, 15 runs (107 to 164 atoms): 2 to 3,714 s each on 8 vCPUs (AMD EPYC, Intel Xeon).", "search for forms and paths on the learned potential PET-MAD, 2 runs (163 to 165 atoms): 1,358 to 10,583 s each on 16 vCPUs (AMD EPYC).", "force constants on the learned potential PET-MAD, from which DFT's optimiser starts, 8 runs (163 to 164 atoms): 84 to 256 s each on 8 vCPUs (AMD EPYC, Intel Xeon).", "r²SCAN relaxations of forms, paths and saddles in the DFT code, 12 runs (163 to 164 atoms): 13 to 123 s each on one H100.", "r²SCAN single point, with a search for lower electronic states, in the DFT code, 15 runs (107 to 164 atoms): 41 to 129 s each on one H100.", "PBEsol stresses of the perfect crystal, for its lattice, in the DFT code (1 atoms): 6 s on 16 vCPUs (AMD EPYC).", "PBEsol single point, with a search for lower electronic states, in the DFT code, 9 runs (107 to 164 atoms): 22 to 40 s each on one H100.", "RPBE stresses of the perfect crystal, for its lattice, in the DFT code (1 atoms): 5 s on 16 vCPUs (AMD EPYC).", "RPBE single point, with a search for lower electronic states, in the DFT code, 9 runs (107 to 164 atoms): 24 to 42 s each on one H100.", "r²SCAN single point, with a search for lower electronic states, in the DFT code, 2 runs (108 to 164 atoms): 37 to 96 s each on one H200.", "PBEsol single point, with a search for lower electronic states, in the DFT code (164 atoms): 34 s on one H200.", "RPBE single point, with a search for lower electronic states, in the DFT code (164 atoms): 40 s on one H200.", "r²SCAN relaxations of forms, paths and saddles in the DFT code, 6 runs (107 to 108 atoms): 301 to 914 s each on 8 vCPUs (AMD EPYC 9755, Intel Xeon 6975P-C)."]}